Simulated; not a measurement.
{"film": "amorphous In–Ga–Sn oxide (In:Ga:Sn = 4:1:1)", "defect": "an oxygen vacancy", "series": "Oxygen vacancies in amorphous In–Ga–Sn oxide (In:Ga:Sn = 4:1:1), from site to site", "method": "Plane-wave PAW DFT in our DFT code, at the one k-point (¼, ¼, ¼) and at the film's own fixed lattice. r²SCAN found the structures, with the middle of a smooth cutoff at 330 eV in the searches and then at 540 eV. HSE06, DD-PBE0 and HISS are single points at those structures, at 510 eV. DD-PBE0 has 1/ε∞ = 0.254 of exact exchange, by the film's calculated ε∞, and HISS is a double range-separated hybrid. An even number of electrons was relaxed without spin, and then tested for a lower magnetic state in r²SCAN, but in the hybrids only at saddles with a narrow gap. \"HSE06, relaxed\" is no single point, but has each structure converged again in HSE06. At each charge DFT relaxed starting structures about the site, and for a full shell that stayed there a learned potential proposed more. The lowest form at the site was taken, which needn't be the lowest in the cell. Where hops were searched, it then settled, step by step, into any lower minimum that it reaches with its electrons kept, either over less than 0.2 eV or, if that minimum is no hop away, by a way no higher than its lowest hop. Values are for the settled form unless they say otherwise. A vacancy lies at that O site of the perfect film which is left over when all O are matched to those by the least movement, so it can move while trapped electrons stay on some of the same metals. An ionised one often settles at another site, and its main level then includes that move. Annealing, which wasn't done, would let an ionised one find lower sites and the glass close up further about it, and so raise its levels. Where no other start held two electrons, some moved metals or an O by 1 to 3 Å to make room for them, and how fast such a form arises is unknown. A hop moves an O or H by over 1.5 Å to another site, or changes what an H is bonded to. It keeps any trapped electrons at every minimum and saddle on its way, and in r²SCAN has a barrier back of at least 0.15 eV. Its barrier is r²SCAN's highest saddle over the start, with no zero-point energy or correction for images. Where it has several, those within 0.1 eV of that one were tested too, and some lower ones, as where its prefactor is large. Its rate adds the waiting time over any of them that lengthens the wait by a quarter or more in some method. An untested one may still be the slowest. A rate is along that one way, and counts no time in any minimum but the start. A hop's end may fall further. A single hop may be undone, so these aren't the activation energies of diffusion. Climbing-image nudged elastic bands (NEBs) ran towards the likeliest neighbouring minima. A saddle was sought at each hump, and any that converged was relaxed down both sides, until saddles, or NEBs with no hump, joined the two ends, or a few rounds had run. The lowest hops found are given, with each sort of end in turn. Rates are from harmonic transition-state theory with quantum modes and no thermal expansion, times Skodje and Truhlar's tunnelling factor for a parabolic barrier. A prefactor is one saddle's rate divided by exp(−barrier/kT), so it includes the zero-point energy, which the barrier leaves out. Every method's rate has r²SCAN's prefactor, in which any other mode within 15 cm⁻¹ of zero counts as 15. The modes are the whole cell's, at the lower cutoff. Structures and charges are r²SCAN's. A metal counts as bonded to O and to H within 2.65 and 2.45 Å for In, 2.35 and 2.2 Å for Ga and 2.6 and 2.35 Å for Sn. A bond to O is broken or made if it passes that by 0.15 Å on both sides. Coordinates are in Å from the O, the vacant site, the H or the middle of two H.", "film's_making": "The film is modelled by 6 cubic and periodic cells of 155 atoms, with no surface and no hydrogen of their own. They're fully oxidised (In at +3, Ga at +3, Sn at +4), so no cation dopes them, and they have no carriers. A learned potential cooled each from a melt, at 30 K/ps from 1,900 to 700 K, at no pressure. Its cations began mixed at random, and cells so small can't show whether they would separate. r²SCAN relaxed the cells to zero pressure, though a cube keeps a shear stress, mostly of 1 to 2 GPa, and aged them: it put a vacancy (neutral, and +2) or a proton at each O, or a hydride beside each metal atom, relaxed, undid that and relaxed again, and kept forms that were over 0.04 eV lower with no O–O or metal–metal bond. A wider search can still find lower ones. A sputtered or ALD film isn't made so, and its structure may differ.", "known_errors": "A random sample of defects was repeated, across some tens of amorphous oxides of In or Sn with various other cations. At the same structures, 55 r²SCAN barriers differed in VASP by 0.04 eV (root mean square; 5% of their mean). Against the RPA at the same structures, 227 barriers differed by 14% of their mean in r²SCAN, 8% in HSE06, 7% in DD-PBE0 and 18% in HISS (root mean squares). On average r²SCAN's were 7% lower, and HISS's 7% higher. The following tests are of the same methods in amorphous In–Ga–Zn oxides, and not in this film. At 34 sites r²SCAN's search was repeated with twice the effort and another seed. Of their 50 lowest barriers, 37 stayed within 0.05 eV. The rest moved by a median of 24%, and three several-fold, mostly as the defect began in another form. At the full cutoff and with opposite finite differences, 12 hops' r²SCAN prefactors moved by 0.08 of a decade (root mean square; 20%), but the harmonic approximation itself wasn't tested. Converged again in cells eight times as large, in r²SCAN at the lower cutoff, 61 barriers moved by 0.10 eV (root mean square; 12% of their mean), and most where the defect rearranges the film widely. Nine more had saddles whose filled level lay over r²SCAN's conduction edge or within 0.3 eV of it, and at least four of those ionised. Even with their electrons kept at the defect, the nine fell by 25% on average (17% in HSE06 at those structures), and two by over 75%. ", "lab_check": "Nothing that this method gives for defects in this film has been checked against measurements. Against six measured amorphous oxides with Sn or Mg, HSE06's gaps were on average 31% too narrow, and HISS's and DD-PBE0's 12 and 15% off (root mean squares). What follows is of the same method in oxides of In, Ga and Zn alone. We found no measured barrier or rate that is known to be this defect's, so these values are unchecked. Models of films' anneals and transistors' drift that were built on like calculations have missed their tests against measurements.", "cell": {"atoms": "In40 Ga10 Sn10 O95", "side_Å": 12.57, "film's_density_g/cm³": 6.61}, "site": "cell 6, site 123 (In3Ga), an O that was chosen at random, apart from its cell's others", "charges": [{"charge": "+2", "start": {"vacant_O_site_in_the_perfect_film": {"its_metals_(and_how_many_O_each_has)": "Ga at 1.92 Å (4 O), In at 2.22 Å (6 O), In at 2.24 Å (6 O), In at 2.33 Å (6 O)", "Bader_charge_e": -1.29, "electron's_potential_energy_over_the_mean_at_O_eV": -0.24}}, "search": "14 relaxations at neighbouring places, 36 NEBs and 41 saddles", "hops": [{"hop": "the vacancy moves", "saddles_on_the_way": 4, "film's_change": {"furthest_move": "O by 2.69 Å", "move_over_0.5_Å": "8 O, 2 Ga and 3 In", "bonds_broken": "7 In–O and 3 Ga–O", "bonds_made": "6 In–O and 4 Ga–O"}, "saddle": {"its_unstable_mode_moves_most": "O", "moving_O's_metals": "Ga at 1.85 Å (5 O), In at 2.12 Å (5 O), Ga at 2.32 Å (5 O)", "atoms_within_3.5_Å_of_the_moving_O_xyz": "O 0.00 0.00 0.00; Ga 0.75 -1.07 1.30; In -2.10 0.27 0.08; Ga 0.21 0.07 -2.31; O -1.59 0.59 -1.94; Ga 2.02 1.67 -0.22; O 2.26 0.58 1.27; O -0.78 -2.21 1.39; O 2.06 0.62 -1.82; O 0.59 2.85 -0.52; O -2.16 2.49 0.01; O -2.52 -0.07 2.14; O 2.20 -2.16 1.28; In -0.55 3.07 1.25", "imaginary_wavenumber_cm⁻¹": 102}, "end": {"metals_about_the_emptied_site": "Ga3"}, "end_over_the_start_eV": {"r²SCAN": -1.69, "HSE06": -1.76, "DD-PBE0": -1.75, "HISS": -1.83, "HSE06, relaxed": -1.82}, "barrier_eV": {"r²SCAN": 0.38, "HSE06": 0.37, "DD-PBE0": 0.38, "HISS": 0.48, "HSE06, relaxed": 0.38}, "barrier's_range_across_methods": {"eV": 0.11, "percent_of_their_mean": 27}, "zero-point_change_eV": -0.04, "other_saddles_that_slow_it": [{"over_r²SCAN's_highest_eV": {"r²SCAN": -0.01, "HSE06": 0.0, "DD-PBE0": 0.0, "HISS": 0.0}, "imaginary_wavenumber_cm⁻¹": 65, "zero-point_change_eV": -0.04, "prefactor_THz": {"100 °C": 7.5, "250 °C": 6.4, "400 °C": 6.0}}, {"over_r²SCAN's_highest_eV": {"r²SCAN": -0.07, "HSE06": -0.08, "DD-PBE0": -0.08, "HISS": -0.17}, "imaginary_wavenumber_cm⁻¹": 85, "zero-point_change_eV": -0.02, "prefactor_THz": {"100 °C": 12.0, "250 °C": 12.0, "400 °C": 12.0}}], "rates": {"100 °C": {"prefactor_THz": 14.0, "log10_of_the_rate_per_second": {"r²SCAN": 7.6, "HSE06": 7.6, "DD-PBE0": 7.5, "HISS": 6.2, "HSE06, relaxed": 7.5}, "range_in_decades": 1.5}, "250 °C": {"prefactor_THz": 12.0, "log10_of_the_rate_per_second": {"r²SCAN": 9.0, "HSE06": 9.0, "DD-PBE0": 8.9, "HISS": 8.0, "HSE06, relaxed": 8.9}, "range_in_decades": 1.0}, "400 °C": {"prefactor_THz": 11.0, "log10_of_the_rate_per_second": {"r²SCAN": 9.7, "HSE06": 9.8, "DD-PBE0": 9.7, "HISS": 9.0, "HSE06, relaxed": 9.7}, "range_in_decades": 0.8}}, "notes": ["Its rates count the other saddles given too, while the barrier and the prefactor beside them are those of r²SCAN's highest alone. A height over it is from single points at both saddles, as the search left them, with spin tested only at a narrow gap. Relaxed HSE06 takes HSE06's."]}, {"hop": "the vacancy moves", "saddles_on_the_way": 5, "film's_change": {"furthest_move": "O by 2.51 Å", "move_over_0.5_Å": "8 O, 3 In and 2 Ga", "bonds_broken": "9 In–O, 2 Ga–O and 1 Sn–O", "bonds_made": "8 In–O, 2 Ga–O and 2 Sn–O"}, "saddle": {"its_unstable_mode_moves_most": "O", "moving_O's_metals": "Ga at 1.87 Å (4 O), Ga at 1.99 Å (5 O), In at 2.33 Å (7 O)", "atoms_within_3.5_Å_of_the_moving_O_xyz": "O 0.00 0.00 0.00; Ga -0.58 -1.62 -0.74; Ga 0.66 0.87 -1.67; In 1.11 1.13 1.70; O -0.39 -0.81 -2.40; O 1.86 1.80 -0.37; O 0.83 -2.65 -0.23; O -0.34 2.67 1.09; O 2.31 -0.65 1.69; Sn 2.52 -1.51 -0.21; O -0.70 2.15 -1.99; In -1.94 2.43 -0.26; O -0.10 -2.19 2.26; In -1.56 -0.83 2.64; O -0.58 0.99 3.08; O -2.19 -2.45 -0.47", "imaginary_wavenumber_cm⁻¹": 79}, "end": {"metals_about_the_emptied_site": "In3Ga"}, "end_over_the_start_eV": {"r²SCAN": -1.25, "HSE06": -1.28, "DD-PBE0": -1.28, "HISS": -1.4, "HSE06, relaxed": -1.28}, "barrier_eV": {"r²SCAN": 0.56, "HSE06": 0.58, "DD-PBE0": 0.59, "HISS": 0.69, "HSE06, relaxed": 0.58}, "barrier's_range_across_methods": {"eV": 0.13, "percent_of_their_mean": 22}, "zero-point_change_eV": -0.04, "rates": {"100 °C": {"prefactor_THz": 22.0, "log10_of_the_rate_per_second": {"r²SCAN": 5.8, "HSE06": 5.5, "DD-PBE0": 5.3, "HISS": 4.0, "HSE06, relaxed": 5.4}, "range_in_decades": 1.8}, "250 °C": {"prefactor_THz": 19.0, "log10_of_the_rate_per_second": {"r²SCAN": 7.9, "HSE06": 7.7, "DD-PBE0": 7.6, "HISS": 6.6, "HSE06, relaxed": 7.6}, "range_in_decades": 1.3}, "400 °C": {"prefactor_THz": 18.0, "log10_of_the_rate_per_second": {"r²SCAN": 9.1, "HSE06": 8.9, "DD-PBE0": 8.8, "HISS": 8.1, "HSE06, relaxed": 8.9}, "range_in_decades": 1.0}}}, {"hop": "the vacancy moves", "saddles_on_the_way": 5, "at_the_highest": "a rearrangement on the way", "film's_change": {"furthest_move": "O by 3.56 Å", "move_over_0.5_Å": "9 O, 3 In and 1 Ga", "bonds_broken": "8 In–O, 1 Ga–O and 1 Sn–O", "bonds_made": "6 In–O and 1 Ga–O"}, "saddle": {"its_unstable_mode_moves_most": "O", "moving_O's_metals": "In at 2.00 Å (5 O), In at 2.14 Å (6 O)", "atoms_within_3.5_Å_of_the_moving_O_xyz": "O 0.00 0.00 0.00; In -1.35 1.24 0.80; In -0.78 -1.91 0.57; Ga -0.15 0.35 -2.44; O 1.19 -0.81 -2.06; In 2.58 -0.63 0.88; O -2.57 -0.67 0.95; O 2.67 1.28 -0.01; O 1.47 -2.47 0.81; O 1.13 1.90 -2.05; O -1.89 -0.36 -2.37; O -0.34 3.07 1.28; O -1.27 0.97 2.97; O -0.27 -1.92 2.86; Sn 2.76 0.56 -2.05; In 1.55 3.13 0.16", "imaginary_wavenumber_cm⁻¹": 117}, "end": {"metals_about_the_emptied_site": "In3"}, "end_over_the_start_eV": {"r²SCAN": -1.02, "HSE06": -1.0, "DD-PBE0": -1.0, "HISS": -0.98, "HSE06, relaxed": -0.99}, "barrier_eV": {"r²SCAN": 0.59, "HSE06": 0.7, "DD-PBE0": 0.71, "HISS": 0.92, "HSE06, relaxed": 0.72}, "barrier's_range_across_methods": {"eV": 0.33, "percent_of_their_mean": 45}, "zero-point_change_eV": -0.07, "other_saddles_that_slow_it": [{"over_r²SCAN's_highest_eV": {"r²SCAN": -0.01, "HSE06": 0.03, "DD-PBE0": 0.03, "HISS": 0.08}, "imaginary_wavenumber_cm⁻¹": 128, "zero-point_change_eV": -0.09, "prefactor_THz": {"100 °C": 160.0, "250 °C": 110.0, "400 °C": 98.0}}], "rates": {"100 °C": {"prefactor_THz": 51.0, "log10_of_the_rate_per_second": {"r²SCAN": 5.7, "HSE06": 4.0, "DD-PBE0": 3.8, "HISS": 0.7, "HSE06, relaxed": 3.8}, "range_in_decades": 5.0}, "250 °C": {"prefactor_THz": 39.0, "log10_of_the_rate_per_second": {"r²SCAN": 7.8, "HSE06": 6.6, "DD-PBE0": 6.5, "HISS": 4.3, "HSE06, relaxed": 6.5}, "range_in_decades": 3.5}, "400 °C": {"prefactor_THz": 35.0, "log10_of_the_rate_per_second": {"r²SCAN": 9.0, "HSE06": 8.1, "DD-PBE0": 8.0, "HISS": 6.3, "HSE06, relaxed": 8.0}, "range_in_decades": 2.7}}, "notes": ["Its rates count the other saddle given too, while the barrier and the prefactor beside them are those of r²SCAN's highest alone. A height over it is from single points at both saddles, as the search left them, with spin tested only at a narrow gap. Relaxed HSE06 takes HSE06's."]}]}, {"charge": "0", "start": {"vacant_O_site_in_the_perfect_film": {"its_metals_(and_how_many_O_each_has)": "Ga at 1.92 Å (4 O), In at 2.22 Å (6 O), In at 2.24 Å (6 O), In at 2.33 Å (6 O)", "Bader_charge_e": -1.29, "electron's_potential_energy_over_the_mean_at_O_eV": -0.24}, "trapped_electrons": {"of_the_highest_filled_level": "In with 5 O has 17% (and gains 0.54 e), Ga with 4 O has 14% (and gains 0.44 e)", "closest_of_those_metals": "In–Ga at 2.90 Å, against 3.26 in the perfect film"}}, "search": "15 relaxations at neighbouring places, 10 NEBs and 8 saddles", "ionising": "It can give electrons to the conduction band. In r²SCAN the lowest such way found has its top 0.00 eV over the start. That is only an upper bound, and has no rate, since the band lies well over its true edge at this k-point.", "hops": "None with a converged saddle and its electrons trapped all the way was found within about 3.5 eV, which doesn't show that there is none.", "notes": ["The search went on past any minimum in which its electrons stayed on the same two metals, or in the same lone pair of a Sn, Sb or Ge, and counted that as its own site."]}], "note_on_the_runs": "A run of rough relaxations has up to four, with the time of all and the steps of the longest.", "run_times": ["rough r²SCAN relaxations of a search, in our DFT code, 8 runs (154 atoms): 286 to 1,002 s each on 4 vCPUs (AMD EPYC, Intel Xeon).", "rough r²SCAN bands, with their saddles and descents, in our DFT code, 46 runs (154 atoms): 209 to 4,567 s each on 4 vCPUs (AMD EPYC, Intel Xeon).", "r²SCAN saddle search and single point, in our DFT code, 3 runs (154 atoms): 263 to 659 s each on 8 vCPUs (AMD EPYC, Intel Xeon).", "single points in HSE06, DD-PBE0, HISS, with the search for lower states, in our DFT code, 6 runs (154 atoms): 39 to 63 s each on one H100.", "HSE06 saddle search and single point, in our DFT code, 3 runs (154 atoms): 26 to 28 s each on one H100.", "r²SCAN relaxation and single point, in our DFT code, 4 runs (154 atoms): 221 to 511 s each on 8 vCPUs (AMD EPYC, Intel Xeon).", "HSE06 relaxation and single point, in our DFT code, 3 runs (154 atoms): 23 to 35 s each on one H100.", "the whole cell's rough r²SCAN force constants, by finite differences, in our DFT code, 7 runs (154 atoms): 147 to 213 s each on one H100.", "single points in r²SCAN, HSE06, DD-PBE0, HISS, with the search for lower states, in our DFT code, 5 runs (154 atoms): 38 to 53 s each on one H100."]}